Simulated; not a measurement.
{"material": "amorphous Si₆₃La₃₂Ti₅ oxynitride with 35% N", "family": "silicate, aluminate and oxynitride glasses", "design": {"Al": 0, "Mg": 0, "Sr": 0, "La": 32, "Y": 0, "Sc": 0, "Ta": 0, "Ti": 5, "nitrogen": 35}, "nominal_atomic_percent": {"Si": 24.55, "La": 12.47, "Ti": 1.95, "O": 39.67, "N": 21.36}, "method": "One small cell of this glass, which a learned potential quenched from the melt. r²SCAN in the DFT code relaxed the atoms without spin, in a cell whose volume the potential had set, and HSE06 was run on the result. A gap lies between a cell's highest filled and lowest empty levels at Γ, so tail and defect states count. The formation energy is from the elements' crystals and O₂ and N₂ molecules, with no correction. The quench is many orders of magnitude faster than any real melt's, and the glass has no hydrogen or pores, so a deposited film may be denser or lighter. This composition may crystallise, unmix or lose nitrogen when it is really melted.", "check_against_measurements": "None of these values has been checked against measurements.", "atoms_in_the_cell": {"La": 10, "N": 18, "O": 32, "Si": 20, "Ti": 2}, "shows_crystalline_order": false, "formation_energy_ev_per_atom": -2.5, "r2scan_gap_ev": 2.786, "hse06_gap_ev": 3.905, "relaxation": {"converged": true, "steps": 9, "energy_change_ev": -0.217, "largest_force_left_ev_per_angstrom": 0.02}, "structure_from_the_learned_potential": {"cubic_cell_side_angstrom": 10.402, "positions_angstrom": {"La": [[9.616, 5.138, 6.536], [0.558, 0.175, 3.462], [8.027, 9.474, 1.001], [5.426, 6.33, 2.132], [2.352, 6.136, 8.84], [7.618, 0.94, 7.932], [3.019, 3.229, 1.554], [6.425, 7.107, 8.552], [7.65, 8.646, 5.051], [8.921, 4.057, 2.41]], "N": [[1.004, 3.887, 7.726], [3.124, 10.238, 5.091], [1.483, 1.486, 9.608], [2.959, 7.172, 0.707], [10.111, 8.193, 4.92], [5.691, 1.136, 6.243], [2.598, 5.904, 3.245], [9.825, 2.838, 9.958], [3.294, 0.267, 7.749], [10.138, 5.6, 3.916], [5.211, 4.824, 8.753], [5.723, 3.965, 5.949], [8.81, 5.301, 8.831], [2.027, 4.47, 5.216], [3.489, 8.593, 3.012], [2.521, 7.511, 5.49], [7.021, 5.6, 0.438], [3.661, 9.943, 0.009]], "O": [[7.156, 3.145, 9.78], [2.452, 1.124, 2.555], [8.464, 0.437, 5.707], [8.549, 3.076, 7.498], [5.077, 4.15, 1.049], [4.135, 7.753, 8.817], [8.513, 7.716, 2.892], [4.153, 1.834, 10.0], [1.053, 9.607, 6.636], [4.433, 2.235, 4.094], [1.002, 3.677, 2.658], [6.432, 0.291, 10.081], [3.726, 5.62, 6.777], [5.576, 8.119, 0.577], [6.486, 9.216, 7.424], [5.187, 0.792, 1.938], [9.669, 5.69, 1.031], [4.773, 6.035, 4.601], [0.612, 6.979, 7.264], [6.97, 5.173, 3.68], [7.12, 6.349, 6.081], [9.511, 1.979, 3.76], [7.048, 2.381, 4.273], [1.953, 4.181, 10.139], [9.27, 0.156, 9.391], [0.806, 7.873, 2.484], [3.522, 3.128, 7.182], [7.844, 10.365, 3.307], [8.393, 7.701, 9.968], [5.102, 8.665, 5.257], [10.147, 0.539, 1.312], [1.585, 1.788, 6.039]], "Si": [[8.59, 6.11, 10.333], [2.218, 0.329, 6.458], [3.55, 8.613, 4.686], [2.417, 7.4, 2.314], [9.978, 7.251, 3.479], [5.011, 0.585, 0.347], [8.184, 1.222, 4.302], [2.03, 3.317, 6.511], [6.059, 4.364, 10.149], [10.268, 1.136, 10.203], [3.008, 0.729, 9.346], [6.229, 5.365, 5.102], [1.011, 3.178, 9.264], [5.663, 2.434, 5.168], [3.145, 5.891, 5.131], [4.036, 8.289, 10.38], [0.948, 8.047, 6.074], [8.584, 3.638, 9.031], [4.654, 4.311, 7.263], [1.271, 4.884, 3.693]], "Ti": [[3.92, 0.577, 3.34], [4.911, 10.019, 6.703]]}}, "structure_relaxed_by_dft": {"cubic_cell_side_angstrom": 10.402, "positions_angstrom": {"La": [[9.582, 5.107, 6.537], [0.457, 0.227, 3.549], [8.08, 9.458, 0.978], [5.395, 6.274, 2.101], [2.276, 6.171, 8.84], [7.593, 0.919, 7.944], [3.021, 3.183, 1.546], [6.359, 7.08, 8.532], [7.652, 8.678, 5.041], [8.926, 4.154, 2.364]], "N": [[1.014, 3.878, 7.735], [3.184, 10.242, 5.141], [1.516, 1.498, 9.666], [2.96, 7.164, 0.735], [10.125, 8.245, 4.884], [5.664, 1.168, 6.286], [2.604, 5.945, 3.26], [9.861, 2.864, 9.975], [3.288, 0.27, 7.767], [10.162, 5.633, 3.903], [5.27, 4.772, 8.742], [5.694, 3.952, 5.917], [8.788, 5.29, 8.808], [2.041, 4.492, 5.227], [3.463, 8.652, 3.025], [2.541, 7.529, 5.523], [7.049, 5.558, 0.447], [3.681, 9.913, 0.001]], "O": [[7.194, 3.1, 9.78], [2.421, 1.028, 2.52], [8.423, 0.477, 5.708], [8.565, 3.039, 7.507], [5.08, 4.094, 1.036], [4.081, 7.721, 8.825], [8.517, 7.727, 2.876], [4.193, 1.803, 10.034], [1.048, 9.634, 6.599], [4.347, 2.165, 4.081], [1.038, 3.668, 2.675], [6.457, 0.271, 10.102], [3.755, 5.633, 6.803], [5.573, 8.084, 0.553], [6.442, 9.227, 7.401], [5.201, 0.689, 1.975], [9.719, 5.758, 0.969], [4.778, 6.061, 4.599], [0.572, 6.99, 7.231], [6.983, 5.17, 3.687], [7.11, 6.336, 6.091], [9.471, 2.101, 3.856], [6.942, 2.323, 4.218], [1.984, 4.187, 10.148], [9.295, 0.182, 9.425], [0.802, 7.905, 2.472], [3.523, 3.114, 7.18], [8.002, 10.395, 3.293], [8.36, 7.7, 9.916], [5.153, 8.709, 5.176], [10.151, 0.581, 1.355], [1.578, 1.793, 6.028]], "Si": [[8.593, 6.122, 10.29], [2.234, 0.347, 6.469], [3.567, 8.619, 4.701], [2.413, 7.44, 2.324], [9.987, 7.282, 3.463], [5.027, 0.53, 0.374], [8.16, 1.27, 4.309], [2.034, 3.32, 6.512], [6.092, 4.312, 10.154], [10.285, 1.161, 10.241], [3.034, 0.724, 9.361], [6.226, 5.367, 5.099], [1.04, 3.182, 9.282], [5.579, 2.411, 5.142], [3.158, 5.906, 5.157], [4.027, 8.254, 10.385], [0.946, 8.064, 6.059], [8.607, 3.624, 9.028], [4.651, 4.301, 7.269], [1.291, 4.898, 3.694]], "Ti": [[3.867, 0.467, 3.285], [4.887, 10.035, 6.671]]}}, "run_times": ["a learned potential's quench at 7 K/ps in LAMMPS, 4 melts to a run, 4 runs (400 to 403 atoms): 2,742 to 4,805 s each on 4 vCPUs (AMD EPYC, Intel Xeon).", "a learned potential's quench of 6 small cells in LAMMPS (82 atoms): 242 s on 4 vCPUs (AMD EPYC).", "r²SCAN relaxation, 6 runs (77 to 82 atoms): 47 to 117 s each on 16 vCPUs (Intel Xeon).", "r²SCAN single point, 6 runs (77 to 82 atoms): 10 to 16 s each on 16 vCPUs (Intel Xeon).", "HSE06 single point, 6 runs (77 to 82 atoms): 21 to 40 s each on 16 vCPUs (Intel Xeon)."]}